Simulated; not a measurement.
{"formula": "Y3CBr5", "space_group": "P-1", "property": "band gap", "method": {"name": "HSE06, without phonons or spin–orbit coupling, but for the values that name the coupling", "program": "dft", "known_error": "In our tests on 27 semiconductors to which it gave under 1 eV, HSE06 missed the measured gap by 0.2 eV on average."}, "notes": ["Coordinates of k are in the reciprocal axes of the conventional cell."], "structure": {"cell": {"a": 7.234, "b": 8.683, "c": 8.786, "alpha": 107.65, "beta": 96.97, "gamma": 105.23}, "sites": [["Y", "2i", 0.025, 0.2201, 0.4177], ["Y", "2i", 0.1094, 0.5414, 0.2678], ["Y", "2i", 0.3948, 0.6505, 0.6974], ["C", "2i", 0.0978, 0.5337, 0.5463], ["Br", "2i", 0.0926, 0.8736, 0.319], ["Br", "2i", 0.1805, 0.2262, 0.137], ["Br", "2i", 0.2594, 0.5864, 0.9688], ["Br", "2i", 0.3553, 0.9722, 0.7818], ["Br", "2i", 0.4551, 0.3116, 0.5909]], "relaxed_in": "r²SCAN+rVV10", "starting_structure": "a guess, made by putting other elements into another crystal's structure, and relaxing or resizing it with learned potentials"}, "values": {"band_gap_eV": 0.88, "gap_type": "indirect", "valence_top_at": "zone-boundary point k = (0.5, −0.5, 0)", "conduction_bottom_at": "zone-boundary point k = (0.5, 0, −0.5)", "least_direct_gap_eV": 0.94, "least_direct_gap_at": "zone-boundary point k = (0.5, −0.5, 0)", "band_gap_with_spin_orbit_eV": 0.88}, "ground_state": {"method": "r²SCAN+rVV10", "program": "dft", "energy_above_hull_meV_per_atom": 0, "band_gap_eV": 0.55, "magnetic_order": "none"}, "notes_on_the_results": {"notes": ["Spin–orbit coupling doesn't change the gap in r²SCAN on this structure, and so is taken not to change HSE06's."]}, "run_times": {"this_property": ["HSE06 single point with band energies (18 atoms, 36 k-points, bands at 6 k-points): 27 s on 32 vCPUs (Intel Xeon).", "r²SCAN single point, 2 runs (18 atoms): 4 s (36 k-points) and 23 s (96 k-points) on 16 vCPUs.", "r²SCAN single point with band energies, 2 runs (18 atoms, 60 k-points): 12 s (bands at 155 k-points) and 19 s (bands at 23 k-points) on 16 vCPUs.", "r²SCAN+SOC single point with band energies (18 atoms, 36 k-points, with a search for the band edges over many further k-points): 27 s on 16 vCPUs (Intel Xeon).", "Together these used 37 vCPU-minutes.", "Of these, the runs added for a study of the band edges with spin–orbit coupling (methods run: r²SCAN, r²SCAN+SOC) used 23 vCPU-minutes.", "A calculation may also rest on runs that weren't added for it."]}}